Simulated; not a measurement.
{"material": "Pm-3m TmMg(100) on I4/mmm Nd₂O₂Te(102)", "family": "metals on semiconductors and insulators", "design": {"substrate": "Nd2O2Te", "film": "TmMg", "fit": 1}, "method": "One abrupt interface between two stoichiometric slabs in vacuum, at 0 K, with the film strained to the substrate. Indices are on the axes of each space group's standard setting. Each crystal was relaxed beforehand in r²SCAN+rVV10 in VASP. The learned potential PET-MAD ranked its faces and endings, and with D3 chose the arrangement, and but for magnetic metals and some other magnets set the film's thinning and inner displacements and each slab's far face, which DFT holds as they are. r²SCAN+rVV10 in our DFT code (PAW, 480 eV, dipole correction) relaxed up to 6 Å on each side of the interface, and the same atoms of each slab alone, for up to three pairs of endings. The values are those of the pair with the highest work of separation less the cost of its two cuts, which is the potential's less what the bare slabs gain in DFT. Band edges are those of the unstrained bulk crystals in HSE06, plus any spin–orbit shift from r²SCAN in VASP, lined up by the atoms' potentials in each slab's middle, and followed to the interface along any field there.", "check_against_measurements": {"summary": "The barriers were compared with published measurements on 249 pairs, whatever face was measured and with a pair's two barriers related by its measured gap, and were 0.45 eV off for electrons and 0.53 for holes (root mean square), with the largest misses on wide gaps. Their differences between two substrates under one metal beat predicting none, though for electrons only narrowly without the gaps of over 5 eV, but those between two metals on one substrate didn't: they were 0.44 eV off against 0.38, though 70% of those measured at 0.2 eV or more had the right sign. The works were compared with those of 62 pairs, mostly from liquid drops on ceramics or glass and then raised by 28% (the median by which the solid metals' calculated surface energies exceed their liquids' measured surface tensions), and were 0.76 J/m² too high on average, most of all on nitrides, SiC and diamond, and their differences were worse than predicting none (1.04 against 0.54 J/m²). The dipole is unchecked. Where two metals' barriers were calculated to differ by 0.65 eV or more, the measured difference was typically a third of that, so a ranking of metals is the calculation's, and may not hold in real contacts. The 25 electron barriers that were calculated at 0.6 eV or less, with 1.5 eV or more for holes, were 0.5 eV too low on average. About a fifth of the library was added after this comparison: most of its magnets, ordered alloys and semimetals, every crystal of over 24 atoms, and those with Pr, Nd or a noble gas. Eleven electron barriers with those metals, seven of them Cr's, were then 0.77 eV off, or 0.43 without Cr on BN, which was 2.2 eV too low. Three more were stopped unfinished.", "properties": {"electron barrier": {"bar": "missed, with an error in a change of substrate of 0.63 eV, against a bar of 0.40 and 1.31 for predicting no change", "least_change_taken_as_resolved": "0.65 eV"}, "hole barrier": {"bar": "missed, with an error in a change of substrate of 0.80 eV, against a bar of 0.40 and 1.71 for predicting no change", "least_change_taken_as_resolved": "0.8 eV"}}, "failed": {"a barrier's change between two metals on one substrate": "an error of 0.44 eV, against a bar of 0.40 and 0.38 for predicting no change", "work of separation": "an error in a change of 1.04 J/m², against a bar of 0.45 and 0.54 for predicting no change"}}, "known_limit": "Against measurements of liquid metals on crystals with a gap, this method's works of separation did worse than predicting no change. They are those of ideal, clean faces, and can be many times the measured ones, above all on diamond, SiC and nitrides. Where our DFT code holds a lanthanide's 4f shell in the core, it uses pslibrary's PAW files with an added f projector. That projector was set by agreement with VASP, so a repeat in VASP isn't wholly independent.", "warnings": ["The 4f electrons of Nd and Tm are held in the core, as for a trivalent atom, by pslibrary's PAW files with an added f projector that was set by agreement with VASP.", "In real Nd₂O₂Te, 4f levels can lie inside this gap, which may then be narrower, and neither code has them.", "Nothing tests how far the two crystals would react in time, or whether this interface could be grown. Other faces, endings or oxygen contents can give very different values."], "caution": "Some of these results are doubtful; see the notes after them.", "substrate": {"formula": "Nd2O2Te", "space_group": "I4/mmm", "lattice_lengths_A": [4.046, 4.046, 12.863], "face": "(102)", "cells_in_the_ending": 1, "outer_planes_before_relaxing": "Nd, O₂Te at 0.6 Å, Nd at 1.2 Å, Nd at 1.7 Å", "on_the_relaxed_bare_face": "each element's outermost atom lies at a depth of 0.0 Å for Nd, 0.3 Å for O and 0.5 Å for Te", "hse06_gap_eV": 2.17, "r2scan_rvv10_gap_without_spin_orbit_coupling_eV": 1.97, "spin_orbit_coupling_included": true, "bare_ionisation_energy_eV": 3.86, "bare_electron_affinity_eV": 1.69}, "film": {"formula": "TmMg", "space_group": "Pm-3m", "lattice_lengths_A": [3.736, 3.736, 3.736], "face": "(100)", "cells_in_the_ending": 1, "outer_planes_before_relaxing": "Tm, Mg at 1.9 Å", "on_the_relaxed_bare_face": "each element's outermost atom lies at a depth of 0.0 Å for Tm and 1.8 Å for Mg", "note": "The lattice lengths are the unstrained crystal's, and the bare levels the strained film's.", "bare_work_function_eV": 3.13}, "fit": "9 cells of TmMg(100) on 2 of Nd₂O₂Te(102), with [012] along [010], in 123.0 Å² and 182 atoms; the film is strained by +2.4% and −4.4% in the plane and +1.3% along its normal", "values": {"electron_barrier_eV": 0.14, "hole_barrier_eV": 2.03, "work_of_separation_J_per_m2": 1.49, "shortest_distance_across_A": 2.12, "interface_dipole_eV": 1.3}, "standard_errors": {"electron_barrier_eV": 0.2, "hole_barrier_eV": 0.2, "interface_dipole_eV": 0.2}, "definitions": {"electron_barrier_eV": "The substrate's conduction edge less the Fermi level.", "hole_barrier_eV": "The Fermi level less the substrate's valence edge.", "work_of_separation_J_per_m2": "The energy to part the interface into two relaxed slabs, with the film still strained.", "shortest_distance_across_A": "The shortest distance between an atom of the substrate and one of the film.", "interface_dipole_eV": "How far joining raises the film's levels against the substrate's, from where a common vacuum level puts them.", "standard_errors": "Rough allowances for tied endings, a field in a slab, charge in r²SCAN's bands or a semimetal's gap on the k-mesh. They aren't statistical, and leave out the method's own error."}, "search": ["the learned potential PET-MAD, with D3's dispersion, relaxed 32 placings of 2 pairs of endings, and has a work of separation of 1.35 J/m² for this one", "Nd₂O₂Te ends, before relaxing and in one cell of its face, in Nd, O₂Te at 0.6 Å, Nd at 1.2 Å, Nd at 1.7 Å", "TmMg ends, before relaxing and in one cell of its face, in Tm, Mg at 1.9 Å", "the potential has no spin, and was given La in place of Nd and Y in place of Tm"], "other_endings": ["in the same DFT with TmMg ending in Mg, Tm at 1.9 Å, which ranks 0.61 J/m² behind: electron barrier 0.34 eV, hole barrier 1.83 eV, dipole +1.49 eV and work of separation 0.92 J/m², with a bare work function of 3.52 eV for TmMg and Mg–O nearest across (its joined cell's furthest atom, of Mg, moved 3.11 Å; less sure, for a rearranged joined cell)"], "bonding": "shortest distance across 2.12 Å (Tm–O, the film's atom first); contacts within 1.17 times their covalent radii and 0.7 Å of both atoms' shortest: Tm–O 4.1 per nm² at 2.12–2.20 Å, Tm–Te 4.1 per nm² at 3.10–3.37 Å, Mg–Nd 2.4 per nm² at 3.33–3.87 Å, Tm–Nd 3.3 per nm² at 3.49–3.90 Å", "structure": {"cell_A": [[-8.091, 0.0, 0.0], [-4.046, -15.196, 0.0], [0.0, 0.0, 48.0]], "symbols": "Nd O O Te Nd Nd O O Te Nd Nd O O Te Nd Nd O O Te Nd Nd O O Te Nd Nd O O Te Nd Nd O O Te Nd Nd O O Te Nd Nd O O Te Nd Nd O O Te Nd Nd O O Te Nd Nd O O Te Nd Nd O O Te Nd Nd O O Te Nd Nd O O Te Nd Nd O O Te Nd Nd O O Te Nd Nd O O Te Nd Nd O O Te Nd Nd O O Te Nd Nd O O Te Nd Nd O O Te Nd Mg Tm Mg Tm Mg Tm Mg Tm Mg Tm Mg Tm Mg Tm Mg Tm Mg Tm Mg Tm Mg Tm Mg Tm Mg Tm Mg Tm Mg Tm Mg Tm Mg Tm Mg Tm Mg Tm Mg Tm Mg Tm Mg Tm Mg Tm Mg Tm Mg Tm Mg Tm Mg Tm Mg Tm Mg Tm Mg Tm Mg Tm Mg Tm Mg Tm Mg Tm Mg Tm Mg Tm", "substrate_atoms": 110, "positions_from_the_learned_potential_A": [[-6.07, -1.91, 6.96], [-8.09, -8.37, 7.49], [-8.09, -0.96, 7.35], [-8.09, -4.56, 7.4], [-6.07, -7.37, 8.03], [-8.09, -10.44, 8.65], [-6.07, -1.75, 9.18], [-6.07, -9.38, 9.22], [-6.07, -13.13, 9.16], [-4.05, -0.67, 9.75], [-6.07, -3.86, 10.32], [-8.09, -10.39, 10.96], [-8.09, -2.78, 10.93], [-8.09, -6.61, 10.9], [-6.07, -9.37, 11.62], [-8.09, -12.51, 12.04], [-6.07, -3.86, 12.71], [-6.07, -11.46, 12.71], [-6.07, -0.06, 12.71], [-4.05, -2.87, 13.33], [-6.07, -5.92, 13.8], [-8.09, -12.53, 14.42], [-8.09, -4.93, 14.42], [-8.09, -8.73, 14.42], [-6.07, -11.55, 15.04], [-8.09, -14.6, 15.51], [-6.07, -6.01, 16.13], [-6.07, -13.61, 16.13], [-6.07, -2.21, 16.13], [-4.05, -5.03, 16.75], [-6.07, -8.07, 17.22], [-8.09, -14.69, 17.84], [-8.09, -7.09, 17.84], [-8.09, -10.89, 17.84], [-6.07, -13.7, 18.46], [-8.09, -1.55, 18.93], [-6.07, -8.17, 19.55], [-6.07, -0.57, 19.55], [-6.07, -4.37, 19.55], [-4.07, -7.14, 20.17], [-6.08, -10.24, 20.69], [-8.09, -1.63, 21.35], [-8.12, -9.18, 21.37], [-8.09, -13.06, 21.44], [-6.05, -0.6, 21.9], [-8.07, -3.73, 22.37], [-6.08, -10.27, 23.13], [-5.95, -2.76, 22.94], [-6.13, -6.47, 23.04], [-4.08, -9.19, 23.74], [-6.04, -12.34, 24.17], [-7.95, -3.77, 24.76], [-8.14, -11.51, 24.86], [-7.95, -15.09, 25.25], [-5.91, -2.67, 25.27], [-2.02, -1.91, 6.96], [-4.04, -8.37, 7.49], [-4.05, -0.96, 7.35], [-4.05, -4.56, 7.4], [-2.02, -7.37, 8.03], [-4.05, -10.44, 8.65], [-2.02, -1.75, 9.18], [-10.11, -9.38, 9.22], [-10.12, -13.13, 9.16], [-8.09, -0.67, 9.75], [-2.02, -3.86, 10.32], [-4.04, -10.39, 10.96], [-4.05, -2.78, 10.93], [-4.05, -6.61, 10.9], [-10.11, -9.37, 11.62], [-4.05, -12.51, 12.04], [-2.02, -3.86, 12.71], [-10.11, -11.46, 12.71], [-2.02, -0.06, 12.71], [-8.09, -2.87, 13.33], [-2.02, -5.92, 13.8], [-4.05, -12.53, 14.42], [-4.05, -4.93, 14.42], [-4.05, -8.73, 14.42], [-10.11, -11.55, 15.04], [-4.05, -14.6, 15.51], [-2.02, -6.01, 16.13], [-10.11, -13.61, 16.13], [-2.02, -2.21, 16.13], [-8.09, -5.03, 16.75], [-10.11, -8.07, 17.22], [-4.05, -14.69, 17.84], [-4.05, -7.09, 17.84], [-4.05, -10.89, 17.84], [-10.11, -13.7, 18.46], [-4.05, -1.55, 18.93], [-10.11, -8.17, 19.55], [-2.02, -0.57, 19.55], [-2.02, -4.37, 19.55], [-8.08, -7.13, 20.17], [-10.13, -10.24, 20.66], [-4.01, -1.64, 21.32], [-4.05, -9.16, 21.37], [-4.06, -13.02, 21.37], [-2.01, -0.6, 21.95], [-3.99, -3.78, 22.21], [-10.15, -10.26, 23.1], [-2.09, -2.77, 23.13], [-2.24, -6.42, 24.21], [-8.13, -9.29, 23.75], [-10.17, -12.41, 24.05], [-3.89, -3.46, 26.24], [-4.01, -11.33, 24.9], [-8.05, -0.0, 24.77], [-1.79, -2.72, 25.49], [-0.55, -1.31, 41.04], [-6.17, -0.47, 39.02], [-0.55, -1.31, 37.05], [-6.17, -0.47, 35.11], [-0.55, -1.31, 33.22], [-6.26, -0.7, 31.02], [-0.84, -1.52, 29.11], [-10.35, -15.08, 27.37], [-2.35, -4.69, 41.04], [-7.97, -3.85, 39.02], [-2.35, -4.69, 37.05], [-7.97, -3.85, 35.11], [-2.35, -4.69, 33.22], [-7.97, -3.9, 31.36], [-1.85, -4.77, 28.9], [-7.65, -5.73, 25.71], [-5.49, -3.0, 41.04], [-3.02, -2.16, 39.02], [-5.49, -3.0, 37.05], [-3.02, -2.16, 35.11], [-5.49, -3.0, 33.22], [-2.97, -2.15, 31.4], [-6.95, -3.52, 28.34], [-4.04, -2.39, 28.28], [-4.14, -8.07, 41.04], [-9.76, -7.22, 39.02], [-4.14, -8.07, 37.05], [-9.76, -7.22, 35.11], [-4.15, -8.07, 33.22], [-9.76, -7.22, 31.21], [-4.1, -8.12, 29.24], [-9.84, -7.83, 27.21], [-7.29, -6.38, 41.04], [-4.82, -5.54, 39.02], [-7.29, -6.38, 37.05], [-4.82, -5.53, 35.11], [-7.29, -6.38, 33.22], [-4.72, -5.32, 30.87], [-7.3, -6.38, 29.08], [-4.35, -5.59, 26.8], [-5.94, -11.45, 41.04], [-3.47, -10.6, 39.02], [-5.94, -11.44, 37.05], [-3.47, -10.6, 35.11], [-5.94, -11.44, 33.22], [-3.54, -10.55, 31.31], [-6.03, -11.53, 29.35], [-3.77, -11.01, 27.05], [-9.09, -9.76, 41.04], [-6.62, -8.91, 39.02], [-9.09, -9.76, 37.05], [-6.62, -8.91, 35.11], [-9.09, -9.76, 33.22], [-6.63, -8.84, 31.21], [-9.15, -9.92, 29.38], [-6.53, -8.87, 27.47], [-7.74, -14.82, 41.04], [-5.27, -13.98, 39.02], [-7.74, -14.82, 37.05], [-5.27, -13.98, 35.11], [-7.74, -14.82, 33.22], [-5.23, -14.05, 31.24], [-7.88, -14.6, 29.51], [-5.62, -14.23, 27.44], [-10.89, -13.13, 41.04], [-8.42, -12.29, 39.02], [-10.89, -13.13, 37.05], [-8.42, -12.29, 35.11], [-10.89, -13.13, 33.22], [-8.43, -12.26, 31.4], [-10.87, -12.95, 29.42], [-8.31, -11.92, 27.03]], "relaxed_positions_A": [[-6.07, -1.91, 6.96], [-8.09, -8.37, 7.49], [-8.09, -0.96, 7.35], [-8.09, -4.56, 7.4], [-6.07, -7.37, 8.03], [-8.09, -10.44, 8.65], [-6.07, -1.75, 9.18], [-6.07, -9.38, 9.22], [-6.07, -13.13, 9.16], [-4.05, -0.67, 9.75], [-6.07, -3.86, 10.32], [-8.09, -10.39, 10.96], [-8.09, -2.78, 10.93], [-8.09, -6.61, 10.9], [-6.07, -9.37, 11.62], [-8.09, -12.51, 12.04], [-6.07, -3.86, 12.71], [-6.07, -11.46, 12.71], [-6.07, -0.06, 12.71], [-4.05, -2.87, 13.33], [-6.07, -5.92, 13.8], [-8.09, -12.53, 14.42], [-8.09, -4.93, 14.42], [-8.09, -8.73, 14.42], [-6.07, -11.55, 15.04], [-8.09, -14.6, 15.51], [-6.07, -6.01, 16.13], [-6.07, -13.61, 16.13], [-6.07, -2.21, 16.13], [-4.05, -5.03, 16.75], [-6.07, -8.07, 17.22], [-8.09, -14.69, 17.84], [-8.09, -7.09, 17.84], [-8.09, -10.89, 17.84], [-6.07, -13.7, 18.46], [-8.09, -1.55, 18.93], [-6.07, -8.17, 19.55], [-6.07, -0.57, 19.55], [-6.07, -4.37, 19.55], [-4.07, -7.18, 20.17], [-6.09, -10.2, 20.73], [-8.09, -1.66, 21.28], [-8.12, -9.22, 21.32], [-8.1, -13.09, 21.37], [-6.05, -0.66, 21.85], [-8.05, -3.74, 22.35], [-6.08, -10.26, 23.08], [-5.96, -2.76, 22.87], [-6.15, -6.51, 22.87], [-4.07, -9.2, 23.68], [-6.03, -12.3, 24.14], [-7.92, -3.83, 24.68], [-8.14, -11.54, 24.76], [-7.94, -15.13, 25.24], [-5.92, -2.68, 25.18], [-2.02, -1.91, 6.96], [-4.04, -8.37, 7.49], [-4.05, -0.96, 7.35], [-4.05, -4.56, 7.4], [-2.02, -7.37, 8.03], [-4.05, -10.44, 8.65], [-2.02, -1.75, 9.18], [-10.11, -9.38, 9.22], [-10.12, -13.13, 9.16], [-8.09, -0.67, 9.75], [-2.02, -3.86, 10.32], [-4.04, -10.39, 10.96], [-4.05, -2.78, 10.93], [-4.05, -6.61, 10.9], [-10.11, -9.37, 11.62], [-4.05, -12.51, 12.04], [-2.02, -3.86, 12.71], [-10.11, -11.46, 12.71], [-2.02, -0.06, 12.71], [-8.09, -2.87, 13.33], [-2.02, -5.92, 13.8], [-4.05, -12.53, 14.42], [-4.05, -4.93, 14.42], [-4.05, -8.73, 14.42], [-10.11, -11.55, 15.04], [-4.05, -14.6, 15.51], [-2.02, -6.01, 16.13], [-10.11, -13.61, 16.13], [-2.02, -2.21, 16.13], [-8.09, -5.03, 16.75], [-10.11, -8.07, 17.22], [-4.05, -14.69, 17.84], [-4.05, -7.09, 17.84], [-4.05, -10.89, 17.84], [-10.11, -13.7, 18.46], [-4.05, -1.55, 18.93], [-10.11, -8.17, 19.55], [-2.02, -0.57, 19.55], [-2.02, -4.37, 19.55], [-8.08, -7.2, 20.17], [-10.14, -10.21, 20.69], [-4.01, -1.65, 21.26], [-4.06, -9.19, 21.32], [-4.07, -13.01, 21.27], [-2.01, -0.67, 21.9], [-3.99, -3.78, 22.22], [-10.17, -10.27, 23.03], [-2.05, -2.78, 23.03], [-2.16, -6.42, 23.8], [-8.14, -9.35, 23.73], [-10.19, -12.38, 24.0], [-3.83, -3.37, 26.04], [-4.02, -11.31, 24.83], [-8.03, 0.04, 24.6], [-1.7, -2.73, 25.38], [-0.57, -1.29, 40.64], [-6.19, -0.45, 38.61], [-0.57, -1.29, 36.64], [-6.19, -0.45, 34.7], [-0.57, -1.29, 32.81], [-6.26, -0.69, 30.75], [-0.79, -1.57, 28.81], [-10.41, -15.08, 27.22], [-2.37, -4.67, 40.64], [-7.99, -3.83, 38.61], [-2.37, -4.67, 36.64], [-7.99, -3.82, 34.7], [-2.37, -4.67, 32.81], [-8.02, -3.87, 31.15], [-1.88, -4.7, 28.7], [-7.49, -5.73, 25.56], [-5.52, -2.98, 40.64], [-3.05, -2.14, 38.61], [-5.52, -2.98, 36.64], [-3.05, -2.14, 34.7], [-5.52, -2.98, 32.81], [-3.02, -2.17, 31.01], [-6.7, -3.51, 28.31], [-3.94, -2.14, 27.87], [-4.17, -8.05, 40.64], [-9.79, -7.2, 38.61], [-4.17, -8.05, 36.64], [-9.79, -7.2, 34.7], [-4.17, -8.05, 32.81], [-9.78, -7.2, 30.96], [-4.09, -8.07, 28.95], [-9.78, -7.72, 26.88], [-7.32, -6.36, 40.64], [-4.84, -5.51, 38.61], [-7.32, -6.36, 36.64], [-4.84, -5.51, 34.7], [-7.32, -6.36, 32.81], [-4.76, -5.33, 30.57], [-7.35, -6.34, 28.9], [-4.26, -5.42, 26.64], [-5.97, -11.42, 40.64], [-3.5, -10.58, 38.61], [-5.97, -11.42, 36.64], [-3.5, -10.58, 34.7], [-5.97, -11.42, 32.81], [-3.56, -10.5, 30.98], [-6.01, -11.5, 29.11], [-3.73, -10.97, 26.9], [-9.11, -9.74, 40.64], [-6.64, -8.89, 38.61], [-9.11, -9.73, 36.64], [-6.64, -8.89, 34.7], [-9.12, -9.73, 32.81], [-6.66, -8.86, 30.88], [-9.21, -9.82, 29.1], [-6.6, -8.83, 27.26], [-7.76, -14.8, 40.64], [-5.29, -13.96, 38.61], [-7.76, -14.8, 36.64], [-5.29, -13.95, 34.7], [-7.77, -14.8, 32.81], [-5.25, -14.05, 30.9], [-7.94, -14.54, 29.3], [-5.61, -14.21, 27.3], [-10.91, -13.11, 40.64], [-8.44, -12.27, 38.61], [-10.91, -13.11, 36.64], [-8.44, -12.27, 34.7], [-10.91, -13.11, 32.81], [-8.43, -12.16, 31.07], [-10.88, -12.92, 29.22], [-8.31, -11.88, 26.86]], "largest_force_eV_per_A": 0.07}, "notes_on_the_results": {"warnings": ["The Fermi level has reached r²SCAN's own conduction band, whose carriers hold it back, so the barriers are less sure. The edges are read just behind the relaxed atoms.", "The joined cell has rearranged, moving an atom of O in Nd₂O₂Te by 1.4 Å and an atom of Tm in TmMg by 2.5 Å, and another search could end elsewhere."]}, "run_times": ["structure search with the learned potential PET-MAD and D3 (182 atoms): 285 s on 16 vCPUs (Intel Xeon).", "r²SCAN+rVV10 potentials and edges of a bulk crystal in our DFT code (5 atoms): 9 s on 16 vCPUs (Intel Xeon).", "HSE06 band edges of a bulk crystal in our DFT code (5 atoms): 28 s on 16 vCPUs (AMD EPYC).", "r²SCAN+rVV10 relaxation of a slab in our DFT code, 5 runs (72 to 182 atoms): 48 to 835 s each on 16 vCPUs (AMD EPYC, Intel Xeon).", "r²SCAN+rVV10 single point of a slab in our DFT code, 5 runs (72 to 182 atoms): 29 to 742 s each on 16 vCPUs (AMD EPYC, Intel Xeon)."]}